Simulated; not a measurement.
{"title": "Ordered monolayers of R–OH (R = 1H,1H,2H,2H-perfluorodecyl) on bare wurtzite ZnO(10-10)", "method": "Plane-wave PAW DFT in VASP 6.6.1, at 0 K with no vibrations. rev-vdW-DF2 relaxed the structures, and r²SCAN+rVV10, optB88-vdW and BEEF-vdW are single points on those. The three vdW-DFs use VASP's recommended PAW datasets at 500 eV, and r²SCAN+rVV10 harder ones at 600 eV. The single points have real-space projectors, a dipole correction and on a metal a finer mesh of k-points than the relaxations. Smearing is Gaussian, of 0.15 eV on a metal and otherwise 0.03, and energies are extrapolated to none. At each density, rigid molecules with extended chains were packed from random starts, the learned potential PET-MAD-S with D3 relaxed and varied the best of those, and DFT relaxed the lowest few. The free molecule is the lowest of up to four conformers, with its chain extended. A second search on the potential began from the lowest arrangements of the heads and their protons that it had found with ethyl tails. Where a layer seemed to lie too high it had a further start, which was built from a like layer with another tail or on a like face, or came from a longer search on the potential.", "known_errors": "This kind of calculation missed our marks against measured monolayers, each of which was compared at its measured density, or else at the one with the lowest energy per molecule. For 33 layers the change of work function was off by 0.5 to 0.6 eV (69 to 87%, by the functional), mostly too negative, which is about as poor as guessing one value. Only 8 of those were measured from a clean face, and there rev-vdW-DF2 was off by 0.4 eV (56%). The tilts of 22 were off by 23° (109%), mostly too large. The thicknesses of 13 were off by 18%, and the densities of 18 by 19%, both mostly too small. The energies are unchecked. A second, harder search of 55 random layers found a packing over 0.1 eV lower for 3 of them, by up to 0.3 eV (16%). It moved their changes of work function, which depend strongly on the packing, by about 0.14 eV (12%) on average, and by up to 1.6 eV. Finer k-points moved 16 layers' energies by at most 0.02 eV (0.3% on average). The layer is a perfect crystal with at most three molecules in its cell, on a flat face. So small a cell can space the heads unevenly, which overstates a layer's crowding. A real layer has disordered chains, domains and pinholes, and may rebuild the face, as thiolates do on Cu, Ag and Au by binding adatoms. The search started from the stated form of the head, with acidic protons free to move, so another form may be lower. No barrier to forming the layer, or to its falling apart, was calculated. The energies leave out the entropy that a gas loses on binding, and any solvent, so they don't by themselves say which density forms. ", "face": {"name": "bare wurtzite ZnO(10-10)", "made": "The slab was cut from the bulk crystal, with 4 bilayers, of which the lowest 2 are held. Its back is bare and relaxed. It keeps the lattice constants of r²SCAN+rVV10, and was relaxed again in each layer's own cell."}, "molecule": {"formula": "C₁₀H₅F₁₇O", "smiles": "OCCC(F)(F)C(F)(F)C(F)(F)C(F)(F)C(F)(F)C(F)(F)C(F)(F)C(F)(F)F", "R": "1H,1H,2H,2H-perfluorodecyl"}, "equation": "R–OH → RO* + H*", "notation": "* marks what is on the face, and a negative energy is downhill from the clean face and the gas. The H* is on one of the face's anions. A tilt is from the face's normal, and the thickness runs from the clean face's highest atom to each molecule's highest, both other than H, and is averaged over the cell's molecules. The change of work function is that of the vacuum level over the face, against that under the slab. It leaves out band bending.", "layers": [{"molecules_per_nm²": 2.98, "area_per_molecule_Å²": 33.5, "molecules_in_the_cell": 1, "k_points": "3×3", "energy_of_the_equation_per_molecule_eV": {"rev-vdW-DF2": -1.98, "r²SCAN+rVV10": -2.23, "optB88-vdW": -2.52, "BEEF-vdW": -1.96}, "energy_per_area_in_rev-vdW-DF2_eV_per_nm²": -5.9, "change_of_work_function_eV": {"rev-vdW-DF2": 0.11, "r²SCAN+rVV10": 0.14, "optB88-vdW": 0.11, "BEEF-vdW": 0.15}, "tilt_of_each_tail_degrees": [43], "thickness_Å": 11.9, "gauche_bonds_within_the_cell's_tails": 0, "each_molecule's_bonds_to_the_face_Å": ["O–Zn 2.05"], "packings_relaxed_with_the_potential": 221, "DFT's_other_packings_above_it_eV_per_molecule": [0.04, 0.06, 0.08], "doubts": ["Some of these results are doubtful; see the notes after them."], "notes_on_the_results": {"doubts": ["Protons moved as it relaxed. In each cell the molecules have given none to the face, where by the equation they give 1. The values are of the relaxed structure."]}}, {"molecules_per_nm²": 2.39, "area_per_molecule_Å²": 41.9, "molecules_in_the_cell": 2, "k_points": "1×3", "energy_of_the_equation_per_molecule_eV": {"rev-vdW-DF2": -1.96, "r²SCAN+rVV10": -2.24, "optB88-vdW": -2.49, "BEEF-vdW": -1.92}, "energy_per_area_in_rev-vdW-DF2_eV_per_nm²": -4.7, "change_of_work_function_eV": {"rev-vdW-DF2": 0.02, "r²SCAN+rVV10": 0.05, "optB88-vdW": 0.02, "BEEF-vdW": 0.07}, "tilt_of_each_tail_degrees": [52, 57], "thickness_Å": 10.3, "gauche_bonds_within_the_cell's_tails": 0, "each_molecule's_bonds_to_the_face_Å": ["O–Zn 1.99, O–Zn 2.08", "O–Zn 2.06"], "packings_relaxed_with_the_potential": 436, "DFT's_other_packings_above_it_eV_per_molecule": [0.02, 0.02, 0.03, 0.07], "notes_on_the_results": {"doubts": ["Protons moved as it relaxed. In each cell the molecules have given 1 to the face, where by the equation they give 2. The values are of the relaxed structure."]}}, {"molecules_per_nm²": 1.99, "area_per_molecule_Å²": 50.3, "molecules_in_the_cell": 1, "k_points": "2×3", "energy_of_the_equation_per_molecule_eV": {"rev-vdW-DF2": -2.05, "r²SCAN+rVV10": -2.35, "optB88-vdW": -2.59, "BEEF-vdW": -2.02}, "energy_per_area_in_rev-vdW-DF2_eV_per_nm²": -4.1, "change_of_work_function_eV": {"rev-vdW-DF2": -0.51, "r²SCAN+rVV10": -0.47, "optB88-vdW": -0.51, "BEEF-vdW": -0.45}, "tilt_of_each_tail_degrees": [62], "thickness_Å": 9.0, "gauche_bonds_within_the_cell's_tails": 0, "each_molecule's_bonds_to_the_face_Å": ["O–Zn 1.97, O–Zn 2.09"], "packings_relaxed_with_the_potential": 226, "DFT's_other_packings_above_it_eV_per_molecule": [0.03, 0.05]}], "between_the_densities": {"molecules_per_nm²_with_the_lowest_energy_per_molecule": {"rev-vdW-DF2": 1.99, "r²SCAN+rVV10": 1.99, "optB88-vdW": 1.99, "BEEF-vdW": 1.99}, "one_density_is_within_0.05_eV_of_the_lowest_in_every_method": true, "energy_of_each_added_molecule_eV": {"from 1.99 to 2.39 per nm²": {"rev-vdW-DF2": -1.5, "r²SCAN+rVV10": -1.7, "optB88-vdW": -2.0, "BEEF-vdW": -1.5}, "from 2.39 to 2.98 per nm²": {"rev-vdW-DF2": -2.0, "r²SCAN+rVV10": -2.2, "optB88-vdW": -2.6, "BEEF-vdW": -2.1}}, "note": "An added molecule's energy is a small difference between two layers, which magnifies their errors several times."}, "structure_of_one_layer": {"molecules_per_nm²": 2.98, "cell_Å": [[-3.226, 5.196, 0.0], [-3.226, -5.196, 0.0], [0.0, 0.0, 42.0]], "atoms_Å": ["Zn -4.84 0.16 1.34 held", "O -1.61 1.97 1.00 held", "Zn -3.23 2.58 1.82 held", "O -3.23 4.54 1.96 held", "Zn -3.23 5.18 3.88 held", "O -3.22 1.94 3.77 held", "Zn -1.61 2.56 4.68 held", "O -4.84 -0.67 4.76 held", "Zn -4.84 -0.05 6.67", "O -1.61 1.93 6.58", "Zn -3.21 2.55 7.53", "O -3.23 4.53 7.62", "Zn -3.18 5.14 9.56", "O -3.24 1.92 9.44", "Zn -4.87 -2.57 10.38", "O -4.84 -0.67 10.51", "Zn -1.62 0.16 1.34 held", "O -4.84 1.97 1.00 held", "Zn -3.23 -2.62 1.82 held", "O -3.23 -0.66 1.96 held", "Zn -3.23 -0.02 3.88 held", "O -3.22 -3.26 3.77 held", "Zn -4.84 2.56 4.68 held", "O -1.61 -0.67 4.76 held", "Zn -1.61 -0.06 6.67", "O -4.84 1.94 6.59", "Zn -3.24 -2.65 7.54", "O -3.22 -0.66 7.63", "Zn -3.28 -0.07 9.57", "O -3.24 -3.26 9.46", "Zn -1.62 -2.48 10.12", "O -1.61 -0.63 10.50", "O -1.67 1.38 12.01", "C -0.68 1.64 13.03", "C -1.04 3.00 13.62", "C -0.04 3.46 14.65", "F 1.20 3.71 14.07", "F 0.17 2.48 15.60", "C -0.49 4.78 15.38", "F -1.79 4.61 15.78", "F -0.47 5.78 14.45", "C 0.36 5.21 16.62", "F 0.34 4.20 17.54", "F 1.65 5.40 16.20", "C -0.14 6.52 17.33", "F -0.09 7.55 16.43", "F -1.44 6.34 17.71", "C 0.69 6.94 18.60", "F 0.66 5.91 19.50", "F 1.98 7.15 18.22", "C 0.16 8.23 19.33", "F 0.18 9.26 18.44", "F -1.13 8.01 19.73", "C 0.99 8.65 20.59", "F 2.28 8.91 20.21", "F 0.99 7.63 21.50", "C 0.46 9.93 21.32", "F 1.30 10.21 22.34", "F 0.42 10.99 20.49", "F -0.78 9.72 21.83", "H -0.73 0.85 13.79", "H 0.34 1.64 12.60", "H -2.03 2.94 14.09", "H -1.09 3.77 12.82", "H -1.59 0.43 11.58"]}, "run_times": ["rev-vdW-DF2 relaxation of a molecule in VASP, with the learned potential PET-MAD-S choosing the steps, 2 runs (33 atoms): 599 to 876 s each on 32 vCPUs (AMD EPYC).", "single points of a molecule in VASP, in rev-vdW-DF2, optB88-vdW, BEEF-vdW (33 atoms): 692 s on 32 vCPUs (AMD EPYC).", "single points of a molecule in VASP, in r²SCAN+rVV10 (33 atoms): 335 s on 32 vCPUs (AMD EPYC).", "search over packings with the learned potential PET-MAD-S and D3, 13 runs (41 to 81 atoms): 109 to 606 s each on 16 vCPUs (AMD EPYC, Intel Xeon).", "rev-vdW-DF2 relaxation in VASP, with the learned potential PET-MAD-S choosing the steps, 15 runs (65 to 146 atoms): 396 to 5,071 s each on 32 vCPUs (AMD EPYC, Intel Xeon).", "rev-vdW-DF2 relaxation in VASP, with the learned potential PET-MAD-S choosing the steps, 5 runs (32 to 48 atoms): 396 to 1,090 s each on 16 vCPUs (AMD EPYC, Intel Xeon).", "single points in VASP, in rev-vdW-DF2, optB88-vdW, BEEF-vdW, 4 runs (65 to 146 atoms): 398 to 3,428 s each on 32 vCPUs (AMD EPYC, Intel Xeon).", "single points in VASP, in r²SCAN+rVV10, 6 runs (32 to 146 atoms): 625 to 2,437 s each on 32 vCPUs (AMD EPYC, Intel Xeon).", "single points in VASP, in rev-vdW-DF2, with spin, 3 runs (65 to 146 atoms): 277 to 1,685 s each on 32 vCPUs (AMD EPYC, Intel Xeon).", "single points in VASP, in rev-vdW-DF2, optB88-vdW, BEEF-vdW, 2 runs (32 to 48 atoms): 1,223 to 1,798 s each on 16 vCPUs (AMD EPYC).", "search over packings with the learned potential PET-MAD-S and D3, 7 runs (98 to 146 atoms): 467 to 1,925 s each on 32 vCPUs (AMD EPYC, Intel Xeon)."]}